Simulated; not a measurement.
{"formula": "Y6AgSe4", "space_group": "Cmcm", "property": "Bader charges", "method": {"name": "r²SCAN+rVV10, with Bader's analysis of the density", "program": "our DFT code", "known_error": "In our tests on over 100 crystals, our DFT code's and VASP's mean charges of an element differed by 0.01 e in the median, and by about 0.3 e at most, in perchlorates, where our DFT code's match a calculation with all the electrons."}, "notes": ["Sites are numbered by element in the order of the structure's list, and are given only where an element's atoms differ by 0.05 e or more.", "A Bader charge is not an oxidation state: in a salt it's usually smaller, and in an alloy it also counts how the atoms share the space.", "Our own script averages the atoms' charges, and gives any maximum of the density on a bond between two like atoms of a non-metal or metalloid to those atoms.", "Electrons between the atoms, as in an electride, count as an atom's unless the density has a maximum there."], "structure": {"cell": {"a": 4.023, "b": 13.213, "c": 20.779}, "sites": [["Ag", "4c", 0, 0.1646, 0.25], ["Y", "4a", 0, 0, 0], ["Y", "4c", 0, 0.8337, 0.25], ["Y", "8f", 0, 0.2721, 0.0925], ["Y", "8f", 0, 0.4459, 0.6656], ["Se", "8f", 0, 0.085, 0.6236], ["Se", "8f", 0, 0.3586, 0.5379]], "relaxed_in": "r²SCAN+rVV10", "starting_structure": "a guess, made by putting other elements into another crystal's structure, and relaxing or resizing it with learned potentials"}, "values": {"mean_charges_e": {"Ag": -2.48, "Y": 1.52, "Se": -1.66}, "charges_of_unlike_sites_e": {"Y1": 1.72, "Y2": 1.46, "Y3": 1.62, "Y4": 1.36, "Se1": -1.71, "Se2": -1.61}, "mean_basin_volumes_Å3": {"Ag": 41.4, "Y": 18.5, "Se": 31.0}}, "ground_state": {"method": "r²SCAN+rVV10", "program": "our DFT code", "energy_above_hull_meV_per_atom": 0, "magnetic_order": "none"}, "run_times": {"this_property": ["Our DFT code, r²SCAN+rVV10 single point with Bader charges (22 atoms, 160 k-points): 52 s on 16 vCPUs (Intel Xeon)."]}}